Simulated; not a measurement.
{"formula": "Ca4Pd3Zn", "space_group": "Pmm2", "property": "plasma frequency and Fermi velocity", "method": {"name": "r²SCAN", "program": "The DFT code and BoltzTraP2 26.3.1", "known_error": "In our tests on 28 metals, its plasma frequencies missed the measured ones by 13% in the median and were mostly too high, most of all in the magnets Fe and FeSn, at 1.7 and 2.6 times the measured."}, "notes": ["BoltzTraP2 interpolated the bands from 1265 irreducible k-points. The sums over the Fermi surface are at 300 K, without spin–orbit coupling. The plasma frequency is Drude's, unscreened. All electrons are taken to have one mean free path λ, which isn't calculated. Correlations that make electrons heavier are left out."], "structure": {"cell": {"a": 4.05, "b": 4.363, "c": 10.901}, "sites": [["Ca", "1a", 0, 0, 0], ["Ca", "1b", 0, 0.5, 0.2976], ["Ca", "1c", 0.5, 0, 0.5098], ["Ca", "1d", 0.5, 0.5, 0.7771], ["Pd", "1a", 0, 0, 0.7236], ["Pd", "1b", 0, 0.5, 0.5683], ["Pd", "1c", 0.5, 0, 0.2066], ["Zn", "1d", 0.5, 0.5, 0.0857]], "relaxed_in": "r²SCAN", "starting_structure": "a guess, made by putting other elements into a known structure and scaling its cell"}, "values": {"plasma_frequency_eV": 3.73, "rms_fermi_velocity_1e5_m_per_s": 5.22, "resistivity_times_mean_free_path_1e-16_ohm_m2": 20.5, "lowest_plasma_frequency_eV": 3.14, "highest_plasma_frequency_eV": 4.44, "resistivity_times_mean_free_path_along_best_axis_1e-16_ohm_m2": 15.1, "resistivity_times_mean_free_path_along_worst_axis_1e-16_ohm_m2": 28.0}, "ground_state": {"method": "r²SCAN", "program": "dft", "energy_above_hull_meV_per_atom": 42, "magnetic_order": "none"}, "notes_on_the_results": {"notes": ["The plasma frequency is 4.44 eV along b, 3.48 along a and 3.14 along c, with a root mean square of 3.73. On their own k-mesh, these sums have 0.47 states per eV and atom at the Fermi level.", "The resistivity times λ is 15.1 × 10⁻¹⁶ Ω m² along b, 22.4 along a and 28.0 along c, with a harmonic mean of 20.5."]}, "run_times": {"this_property": ["r²SCAN single point with band energies (8 atoms, 240 k-points, bands at 82 k-points): 41 s on 4 vCPUs (Intel Xeon).", "r²SCAN single point with band energies, 6 runs (8 atoms, 240 k-points): from 15 s (bands at 198 k-points) to 42 s (bands at 1,265 k-points) on 16 vCPUs (Intel Xeon), summing to 2.6 min.", "BoltzTraP2, band interpolation and Boltzmann transport, 4 runs (8 atoms, 4 bands): from 3 s (82 irreducible k-points) to 9 s (1,265 irreducible k-points) on 4 vCPUs (AMD EPYC), summing to 21 s.", "Together these used 46 vCPU-minutes."]}}